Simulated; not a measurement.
{"material": "F-43m CuI(110) on F-43m TmNiSb(110)", "family": "junctions of semiconductors and insulators", "design": {"substrate": "TmNiSb", "film": "CuI", "fit": 1}, "method": "One abrupt interface between two stoichiometric slabs in vacuum, at 0 K, with the film strained to the substrate. Indices are on the axes of each space group's standard setting. Each crystal was relaxed beforehand in r²SCAN+rVV10 in VASP. The learned potential PET-MAD ranked its faces and endings, and with D3 chose the arrangement, and but for magnetic metals and some other magnets set the film's thinning and inner displacements and each slab's far face, which DFT holds as they are. r²SCAN+rVV10 in our DFT code (PAW, 480 eV, dipole correction) relaxed up to 6 Å on each side of the interface, and the same atoms of each slab alone, for up to three pairs of endings. The values are those of the pair with the highest work of separation less the cost of its two cuts, which is the potential's less what the bare slabs gain in DFT. Band edges are those of the unstrained bulk crystals in HSE06, plus any spin–orbit shift from r²SCAN in VASP, lined up by the atoms' potentials in each slab's middle, and followed to the interface along any field there.", "check_against_measurements": {"summary": "The valence offsets were compared with published measurements on 103 pairs, whatever face was measured, and the conduction offsets on 40, many of them derived from measured gaps. They were 0.91 and 0.93 eV off (root mean square). Half of the valence offsets were within 0.38 eV, but 19 missed by over 1 eV, and the worst by 3.9 eV. Sorted afterwards, those with a face that is said to be made neutral by a partly filled plane, or with a warning of a field, did no better than predicting no change, and those with a gap of over 6 eV were about 1.2 eV off. The work and the dipole are unchecked. About a fifth of the library was added after this comparison: most of its magnets, ordered alloys and semimetals, every crystal of over 24 atoms, and those with Pr, Nd or a noble gas.", "properties": {"valence offset": {"bar": "missed, with a mean error in a change of 0.92 eV, against a bar of 0.35 and 1.76 for predicting no change", "least_change_taken_as_resolved": "0.95 eV"}, "conduction offset": {"bar": "missed, with a mean error in a change of 0.70 eV, against a bar of 0.35 and 1.42 for predicting no change", "least_change_taken_as_resolved": "0.95 eV"}}}, "known_limit": "Where our DFT code holds a lanthanide's 4f shell in the core, it uses pslibrary's PAW files with an added f projector. That projector was set by agreement with VASP, so a repeat in VASP isn't wholly independent. Our DFT code often warns that a k-mesh, which is shifted off Γ, lacks the crystal's symmetry. For 107 bulk crystals with that warning, the HSE06 gaps were within 0.1 eV of VASP's. Its effect on the slabs is untested.", "warnings": ["The 4f electrons of Tm are held in the core, as for a trivalent atom, by pslibrary's PAW files with an added f projector that was set by agreement with VASP.", "Nothing tests how far the two crystals would react in time, or whether this interface could be grown. Other faces, endings or oxygen contents can give very different values."], "caution": "Some of these results are doubtful; see the notes after them.", "substrate": {"formula": "TmNiSb", "space_group": "F-43m", "lattice_lengths_A": [6.233, 6.233, 6.233], "face": "(110)", "cells_in_the_ending": 1, "outer_planes_before_relaxing": "TmNiSb, TmNiSb at 2.2 Å", "on_the_relaxed_bare_face": "each element's outermost atom lies at a depth of 0.0 Å for Sb, 0.1 Å for Tm and 0.3 Å for Ni", "hse06_gap_eV": 0.38, "r2scan_rvv10_gap_without_spin_orbit_coupling_eV": 0.36, "spin_orbit_coupling_included": true, "bare_ionisation_energy_eV": 3.92, "bare_electron_affinity_eV": 3.54}, "film": {"formula": "CuI", "space_group": "F-43m", "lattice_lengths_A": [5.985, 5.985, 5.985], "face": "(110)", "cells_in_the_ending": 1, "outer_planes_before_relaxing": "CuI, CuI at 2.1 Å", "on_the_relaxed_bare_face": "each element's outermost atom lies at a depth of 0.0 Å for I and 1.2 Å for Cu", "note": "The lattice lengths are the unstrained crystal's, and the bare levels the strained film's.", "hse06_gap_eV": 2.56, "r2scan_rvv10_gap_without_spin_orbit_coupling_eV": 1.67, "spin_orbit_coupling_included": true, "bare_ionisation_energy_eV": 5.43, "bare_electron_affinity_eV": 2.87}, "fit": "1 cell of CuI(110) on 1 of TmNiSb(110), with [1-10] along [1-10], in 27.5 Å² and 48 atoms; the film is strained by +4.2% and +4.2% in the plane and −3.3% along its normal", "values": {"valence_offset_eV": -0.84, "conduction_offset_eV": 1.33, "work_of_separation_J_per_m2": 1.57, "shortest_distance_across_A": 2.53, "interface_dipole_eV": 0.66, "alignment": "straddling (type I), with the lower conduction edge in TmNiSb and the higher valence edge in TmNiSb"}, "standard_errors": {}, "definitions": {"valence_offset_eV": "The film's valence edge less the substrate's.", "conduction_offset_eV": "The film's conduction edge less the substrate's.", "work_of_separation_J_per_m2": "The energy to part the interface into two relaxed slabs, with the film still strained.", "shortest_distance_across_A": "The shortest distance between an atom of the substrate and one of the film.", "interface_dipole_eV": "How far joining raises the film's levels against the substrate's, from where a common vacuum level puts them."}, "search": ["the learned potential PET-MAD, with D3's dispersion, relaxed 32 placings, and has a work of separation of 1.51 J/m² for this one", "TmNiSb ends, before relaxing and in one cell of its face, in TmNiSb, TmNiSb at 2.2 Å", "CuI ends, before relaxing and in one cell of its face, in CuI, CuI at 2.1 Å", "the potential has no spin, and was given Y in place of Tm"], "other_endings": [], "bonding": "shortest distance across 2.53 Å (Cu–Ni, the film's atom first); contacts within 1.17 times their covalent radii and 0.7 Å of both atoms' shortest: Cu–Ni 3.6 per nm² at 2.53 Å, Cu–Sb 7.3 per nm² at 2.59 Å, I–Ni 3.6 per nm² at 2.76 Å, I–Tm 7.3 per nm² at 3.09 Å", "structure": {"cell_A": [[4.408, 0.0, 0.0], [0.0, 6.233, 0.0], [0.0, 0.0, 51.84]], "symbols": "Tm Ni Sb Tm Ni Sb Tm Ni Sb Tm Ni Sb Tm Ni Sb Tm Ni Sb Tm Ni Sb Tm Ni Sb Tm Ni Sb Tm Ni Sb Cu I Cu I Cu I Cu I Cu I Cu I Cu I Cu I Cu I", "substrate_atoms": 30, "positions_from_the_learned_potential_A": [[2.2, 3.17, 6.79], [4.4, 1.49, 6.98], [2.2, 0.06, 6.73], [0.0, 0.0, 9.06], [2.2, 4.65, 9.06], [4.41, 3.13, 9.04], [2.2, 3.12, 11.31], [0.0, 1.56, 11.31], [2.2, 0.0, 11.31], [4.41, 0.0, 13.51], [2.2, 4.67, 13.51], [0.0, 3.12, 13.51], [2.2, 3.12, 15.71], [0.0, 1.56, 15.71], [2.2, 0.0, 15.71], [0.0, 0.0, 17.92], [2.2, 4.67, 17.92], [4.41, 3.12, 17.92], [2.2, 3.12, 20.12], [4.41, 1.56, 20.12], [2.2, 0.0, 20.12], [0.0, 0.01, 22.37], [2.21, 4.67, 22.36], [0.0, 3.12, 22.35], [2.21, 3.13, 24.59], [0.0, 1.56, 24.59], [2.21, 0.01, 24.62], [0.0, 0.14, 26.87], [2.2, 4.65, 26.8], [4.41, 3.21, 26.82], [0.06, 5.62, 44.03], [2.27, 0.16, 45.11], [2.29, 1.77, 43.12], [0.08, 3.24, 43.08], [0.08, 5.05, 41.22], [2.28, 0.24, 40.99], [2.27, 1.97, 39.02], [0.07, 3.44, 39.02], [0.07, 5.09, 36.97], [2.27, 0.33, 36.97], [2.27, 1.97, 34.93], [0.07, 3.44, 34.93], [0.08, 5.07, 32.88], [2.28, 0.31, 32.9], [2.28, 2.12, 30.96], [0.07, 3.44, 30.82], [2.2, 2.54, 28.07], [2.21, 0.07, 29.05]], "relaxed_positions_A": [[2.2, 3.17, 6.79], [4.4, 1.49, 6.98], [2.2, 0.06, 6.73], [0.0, 0.0, 9.06], [2.2, 4.65, 9.06], [4.41, 3.13, 9.04], [2.2, 3.12, 11.31], [0.0, 1.56, 11.31], [2.2, 0.0, 11.31], [4.41, 0.0, 13.51], [2.2, 4.67, 13.51], [0.0, 3.12, 13.51], [2.2, 3.12, 15.71], [0.0, 1.56, 15.71], [2.2, 0.0, 15.71], [0.0, 0.0, 17.92], [2.2, 4.67, 17.92], [4.41, 3.12, 17.92], [2.2, 3.12, 20.12], [4.41, 1.56, 20.12], [2.2, 0.0, 20.12], [0.0, -0.0, 22.33], [2.2, 4.68, 22.34], [0.0, 3.12, 22.32], [2.21, 3.14, 24.54], [0.0, 1.54, 24.52], [2.21, 0.02, 24.55], [0.0, 0.12, 26.77], [2.21, 4.69, 26.66], [4.41, 3.18, 26.74], [0.06, 5.59, 43.98], [2.26, 0.13, 45.06], [2.28, 1.74, 43.07], [0.07, 3.21, 43.03], [0.07, 5.01, 41.17], [2.27, 0.21, 40.94], [2.27, 1.94, 38.97], [0.06, 3.41, 38.97], [0.06, 5.06, 36.93], [2.27, 0.29, 36.93], [2.27, 1.94, 34.88], [0.06, 3.41, 34.88], [0.06, 5.05, 32.82], [2.27, 0.28, 32.84], [2.25, 2.07, 30.84], [0.05, 3.39, 30.78], [2.21, 2.49, 27.9], [2.21, 0.03, 28.94]], "largest_force_eV_per_A": 0.026}, "notes_on_the_results": {"warnings": ["The joined cell has rearranged, moving an atom of Cu in CuI by 3.5 Å, and another search could end elsewhere.", "The crystals have begun to react or mix, and the values include that. These atoms have lost at least half of their shortest bonds to their own crystal, and are bonded to the other: 1 Cu of CuI (from I to Ni).", "Alone, the slab of CuI has rearranged, moving an atom of Cu by 1.4 Å. Its bare levels are that slab's, and the work is measured against it."]}, "run_times": ["structure search with the learned potential PET-MAD and D3 (48 atoms): 150 s on 16 vCPUs (Intel Xeon).", "r²SCAN+rVV10 potentials and edges of a bulk crystal in our DFT code, 2 runs (2 to 3 atoms): 7 to 13 s each on 16 vCPUs (AMD EPYC, Intel Xeon).", "HSE06 band edges of a bulk crystal in our DFT code (3 atoms): 15 s on 16 vCPUs (AMD EPYC).", "HSE06 band edges of a bulk crystal in our DFT code (2 atoms): 7 s on 16 vCPUs (AMD EPYC).", "r²SCAN+rVV10 relaxation of a slab in our DFT code, 3 runs (18 to 48 atoms): 31 to 328 s each on 16 vCPUs (Intel Xeon).", "r²SCAN+rVV10 single point of a slab in our DFT code, 3 runs (18 to 48 atoms): 12 to 83 s each on 16 vCPUs (AMD EPYC, Intel Xeon)."]}